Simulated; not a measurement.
{"series": "Adsorption of pyridine on H-ended Ge", "what_changes": "the face", "about": "These values are gathered from the members' own records, and the series may have further members that aren't given here. A pair of members is compared in the methods that have both. The methods disagree on it if two put it in opposite orders, each by more than any stated margin, and it's otherwise too close to tell if one is within that margin. Signs are counted likewise. A percentage is null where the mean size is within the margin. Agreement between methods doesn't show that they're right.", "quantities": [{"quantity": "adsorption energy, in eV", "methods_and_checks": ["Plane-wave PAW DFT, with one adsorbate in a periodic slab's cell. A learned potential proposed the poses, r²SCAN+rVV10 relaxed the best, and the other functionals took its lowest structure, which they relaxed again on metals and left as it was elsewhere, so another form may be lower in them. Each value is for the lowest structure found in which the adsorbate stays whole, counted from the clean slab and the free adsorbate, and is negative for binding. A member that reacted in every start, or in effect in its lowest structure, is missing. Reactions weren't searched for and no barrier was calculated, so a member with no remark on a lower product may be only metastable too. Members can also differ in their cell, as each one's coverage shows, and unlike surfaces in their slab's thickness and in how fully they're ended."], "members": [{"member": "Ge(100)-(2×1), with one H on each dimer atom", "note": "0.8 per nm²; no bond to the surface; its class is unchecked against measurements", "r²SCAN+rVV10": -0.3, "rev-vdW-DF2": -0.26, "RPBE-D3": -0.28, "HSE06-D3": -0.35, "ωB97M-V": -0.36}, {"member": "Ge(110), with one H on each top Ge atom", "note": "0.7 per nm²; no bond to the surface; its class is unchecked against measurements", "r²SCAN+rVV10": -0.36, "rev-vdW-DF2": -0.34, "RPBE-D3": -0.35, "HSE06-D3": -0.44, "ωB97M-V": -0.43}, {"member": "Ge(111), with one H on each top Ge atom", "note": "0.8 per nm²; no bond to the surface; its class is unchecked against measurements", "r²SCAN+rVV10": -0.3, "rev-vdW-DF2": -0.29, "RPBE-D3": -0.31, "HSE06-D3": -0.41, "ωB97M-V": -0.38}], "agreement": {"margin": 0.05, "all methods": {"on_each_member's_sign": {"agree": 3, "disagree": 0}, "on_each_pair's_order": {"agree": 1, "disagree": 0, "too_close_to_tell": 2}}, "rev-vdW-DF2 against r²SCAN+rVV10": {"on_each_member's_sign": {"agree": 3, "disagree": 0}, "on_each_pair's_order": {"agree": 1, "disagree": 0, "too_close_to_tell": 2}, "mean_difference": 0.0233, "mean_absolute_difference_as_percent_of_the_mean_size": 7.3, "mean_absolute_difference_in_changes_between_members_as_percent_of_their_mean_size": null}, "RPBE-D3 against r²SCAN+rVV10": {"on_each_member's_sign": {"agree": 3, "disagree": 0}, "on_each_pair's_order": {"agree": 1, "disagree": 0, "too_close_to_tell": 2}, "mean_difference": 0.00667, "mean_absolute_difference_as_percent_of_the_mean_size": 4.2, "mean_absolute_difference_in_changes_between_members_as_percent_of_their_mean_size": null}, "HSE06-D3 against r²SCAN+rVV10": {"on_each_member's_sign": {"agree": 3, "disagree": 0}, "on_each_pair's_order": {"agree": 1, "disagree": 0, "too_close_to_tell": 2}, "mean_difference": -0.08, "mean_absolute_difference_as_percent_of_the_mean_size": 25.0, "mean_absolute_difference_in_changes_between_members_as_percent_of_their_mean_size": null}, "ωB97M-V against r²SCAN+rVV10": {"on_each_member's_sign": {"agree": 3, "disagree": 0}, "on_each_pair's_order": {"agree": 1, "disagree": 0, "too_close_to_tell": 2}, "mean_difference": -0.07, "mean_absolute_difference_as_percent_of_the_mean_size": 21.9, "mean_absolute_difference_in_changes_between_members_as_percent_of_their_mean_size": null}}}]}